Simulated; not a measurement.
{"material": "F-43m GaP(110) on P31c Si₃N₄(10-10)", "family": "junctions of semiconductors and insulators", "design": {"substrate": "Si3N4 P31c", "film": "GaP", "fit": 1}, "method": "One abrupt interface between two stoichiometric slabs in vacuum, at 0 K, with the film strained to the substrate. Indices are on the axes of each space group's standard setting. Each crystal was relaxed beforehand in r²SCAN+rVV10 in VASP. The learned potential PET-MAD ranked its faces and endings, and with D3 chose the arrangement, and but for magnetic metals and some other magnets set the film's thinning and inner displacements and each slab's far face, which DFT holds as they are. r²SCAN+rVV10 in our DFT code (PAW, 480 eV, dipole correction) relaxed up to 6 Å on each side of the interface, and the same atoms of each slab alone, for up to three pairs of endings. The values are those of the pair with the highest work of separation less the cost of its two cuts, which is the potential's less what the bare slabs gain in DFT. Band edges are those of the unstrained bulk crystals in HSE06, plus any spin–orbit shift from r²SCAN in VASP, lined up by the atoms' potentials in each slab's middle, and followed to the interface along any field there.", "check_against_measurements": {"summary": "The valence offsets were compared with published measurements on 103 pairs, whatever face was measured, and the conduction offsets on 40, many of them derived from measured gaps. They were 0.91 and 0.93 eV off (root mean square). Half of the valence offsets were within 0.38 eV, but 19 missed by over 1 eV, and the worst by 3.9 eV. Sorted afterwards, those with a face that is said to be made neutral by a partly filled plane, or with a warning of a field, did no better than predicting no change, and those with a gap of over 6 eV were about 1.2 eV off. The work and the dipole are unchecked. About a fifth of the library was added after this comparison: most of its magnets, ordered alloys and semimetals, every crystal of over 24 atoms, and those with Pr, Nd or a noble gas.", "properties": {"valence offset": {"bar": "missed, with a mean error in a change of 0.92 eV, against a bar of 0.35 and 1.76 for predicting no change", "least_change_taken_as_resolved": "0.95 eV"}, "conduction offset": {"bar": "missed, with a mean error in a change of 0.70 eV, against a bar of 0.35 and 1.42 for predicting no change", "least_change_taken_as_resolved": "0.95 eV"}}}, "known_limit": "Our DFT code often warns that a k-mesh, which is shifted off Γ, lacks the crystal's symmetry. For 107 bulk crystals with that warning, the HSE06 gaps were within 0.1 eV of VASP's. Its effect on the slabs is untested.", "warnings": ["Only those faces of Si₃N₄ that have small cells were tried, so it may have one of lower energy.", "Nothing tests how far the two crystals would react in time, or whether this interface could be grown. Other faces, endings or oxygen contents can give very different values."], "caution": "Some of these results are doubtful; see the notes after them.", "substrate": {"formula": "Si3N4", "space_group": "P31c", "lattice_lengths_A": [7.744, 7.744, 5.614], "face": "(10-10)", "cells_in_the_ending": 1, "outer_planes_before_relaxing": "Si, SiN at 0.7 Å, N₄ at 1.2 Å, Si at 1.7 Å (the cut goes through a plane of Si₂, and leaves it partly filled, with Si)", "on_the_relaxed_bare_face": "each element's outermost atom lies at a depth of 0.0 Å for Si and 0.1 Å for N", "hse06_gap_eV": 6.14, "r2scan_rvv10_gap_without_spin_orbit_coupling_eV": 5.31, "spin_orbit_coupling_included": false, "bare_ionisation_energy_eV": 6.66, "bare_electron_affinity_eV": 0.52}, "film": {"formula": "GaP", "space_group": "F-43m", "lattice_lengths_A": [5.434, 5.434, 5.434], "face": "(110)", "cells_in_the_ending": 1, "outer_planes_before_relaxing": "GaP, GaP at 1.9 Å", "on_the_relaxed_bare_face": "each element's outermost atom lies at a depth of 0.0 Å for P and 0.6 Å for Ga", "note": "The lattice lengths are the unstrained crystal's, and the bare levels the strained film's.", "hse06_gap_eV": 2.21, "r2scan_rvv10_gap_without_spin_orbit_coupling_eV": 1.79, "spin_orbit_coupling_included": true, "bare_ionisation_energy_eV": 5.8, "bare_electron_affinity_eV": 3.59}, "fit": "2 cells of GaP(110) on 1 of Si₃N₄(10-10), with [001] along [0001], in 43.5 Å² and 124 atoms; the film is strained by +3.3% and +0.8% in the plane and −1.1% along its normal", "values": {"valence_offset_eV": 1.92, "conduction_offset_eV": -2.01, "work_of_separation_J_per_m2": 1.47, "shortest_distance_across_A": 2.0, "interface_dipole_eV": 1.07, "alignment": "straddling (type I), with the lower conduction edge in GaP and the higher valence edge in GaP"}, "standard_errors": {"work_of_separation_J_per_m2": 0.11, "valence_offset_eV": 0.49, "conduction_offset_eV": 0.49, "interface_dipole_eV": 1.38, "shortest_distance_across_A": 0.11}, "definitions": {"valence_offset_eV": "The film's valence edge less the substrate's.", "conduction_offset_eV": "The film's conduction edge less the substrate's.", "work_of_separation_J_per_m2": "The energy to part the interface into two relaxed slabs, with the film still strained.", "shortest_distance_across_A": "The shortest distance between an atom of the substrate and one of the film.", "interface_dipole_eV": "How far joining raises the film's levels against the substrate's, from where a common vacuum level puts them.", "standard_errors": "Rough allowances for tied endings, a field in a slab, charge in r²SCAN's bands or a semimetal's gap on the k-mesh. They aren't statistical, and leave out the method's own error."}, "search": ["the learned potential PET-MAD, with D3's dispersion, relaxed 32 placings of 2 pairs of endings, and has a work of separation of 1.49 J/m² for this one", "Si₃N₄ ends, before relaxing and in one cell of its face, in Si, SiN at 0.7 Å, N₄ at 1.2 Å, Si at 1.7 Å (the cut goes through a plane of Si₂, and leaves it partly filled, with Si)", "GaP ends, before relaxing and in one cell of its face, in GaP, GaP at 1.9 Å"], "other_endings": ["in the same DFT with Si₃N₄ ending in N₂, Si₂N at 0.5 Å, Si at 1.1 Å, Si at 1.7 Å (the cut goes through a plane of N₄, and leaves it partly filled, with N₂), which ranks 0.01 J/m² behind: valence offset +0.94 eV, conduction offset −2.99 eV, dipole −1.69 eV and work of separation 1.69 J/m², with a bare ionisation energy of 8.44 eV for Si₃N₄ and P–N nearest across (its joined cell's furthest atom, of Ga, moved 1.40 Å; less sure, for a rearranged joined cell and a rearranged bare slab)", "another pair of endings ties with the first, in this ranking or in the potential's alone, so its values could have come first"], "bonding": "shortest distance across 2.00 Å (Ga–N, the film's atom first); contacts within 1.17 times their covalent radii and 0.7 Å of both atoms' shortest: Ga–N 4.6 per nm² at 2.00–2.21 Å, P–Si 2.3 per nm² at 2.15 Å", "structure": {"cell_A": [[5.614, 0.0, 0.0], [0.0, 7.744, 0.0], [0.0, 0.0, 51.2]], "symbols": "Si Si N N N N N Si Si Si Si N N N N N N Si Si Si Si N N N N N Si Si Si Si N N N N N Si Si Si Si N N N N N N Si Si Si Si N N N N N Si Si Si Si N N N N N Si Si Si Si N N N N N N Si Si Si Si N N N N N Si Si Ga P Ga P Ga P Ga P Ga P Ga P Ga P Ga P Ga P Ga P Ga P Ga P Ga P Ga P Ga P Ga P Ga P Ga P Ga P Ga P", "substrate_atoms": 84, "positions_from_the_learned_potential_A": [[5.57, 0.75, 6.68], [2.64, 2.34, 7.31], [1.6, 1.05, 6.82], [4.28, 1.63, 7.15], [2.19, 3.83, 6.96], [0.08, 6.88, 7.17], [2.95, 6.31, 7.53], [1.68, 7.31, 7.78], [4.45, 6.42, 8.29], [4.41, 1.58, 8.97], [2.66, 4.72, 8.27], [4.35, 4.86, 8.97], [2.89, 2.3, 9.12], [1.59, 7.73, 9.45], [4.46, 7.7, 9.47], [0.17, 2.43, 9.46], [1.47, 4.97, 9.59], [5.58, 4.11, 9.9], [1.6, 1.61, 9.98], [1.62, 6.41, 10.54], [4.44, 7.4, 11.14], [0.22, 6.51, 11.56], [3.02, 6.5, 11.54], [5.3, 3.87, 11.63], [1.53, 1.69, 11.71], [4.34, 1.16, 12.01], [5.61, 2.3, 12.28], [5.61, 5.22, 12.67], [2.81, 1.35, 12.83], [2.81, 6.17, 13.21], [1.53, 5.03, 13.49], [4.34, 5.56, 13.79], [2.49, 7.74, 13.87], [0.22, 2.66, 13.97], [3.02, 2.63, 13.99], [1.64, 3.56, 14.4], [4.45, 2.56, 14.98], [4.45, 5.5, 15.52], [2.81, 0.22, 15.55], [4.34, 1.03, 15.8], [3.02, 6.32, 16.08], [1.64, 3.87, 16.1], [4.45, 3.87, 16.1], [0.22, 6.32, 16.12], [1.53, 1.03, 16.41], [5.61, 0.22, 16.65], [1.64, 5.5, 16.68], [1.64, 2.56, 17.22], [4.45, 3.56, 17.8], [0.22, 2.63, 18.21], [3.02, 2.66, 18.24], [5.3, 0.0, 18.34], [1.53, 5.56, 18.41], [4.34, 5.03, 18.72], [5.61, 6.17, 18.99], [5.61, 1.35, 19.37], [2.81, 5.22, 19.54], [2.81, 2.3, 19.92], [1.53, 1.16, 20.19], [4.36, 1.72, 20.52], [2.48, 3.88, 20.58], [0.22, 6.51, 20.67], [3.03, 6.5, 20.68], [1.64, 7.41, 21.08], [4.45, 6.43, 21.68], [4.4, 1.62, 22.24], [2.79, 4.11, 22.27], [4.31, 4.93, 22.57], [2.97, 2.45, 22.75], [1.61, 7.72, 22.75], [4.46, 7.74, 22.79], [0.07, 2.45, 23.11], [1.54, 4.89, 23.18], [5.57, 4.28, 23.58], [1.62, 1.58, 23.31], [1.63, 6.44, 23.96], [4.47, 7.32, 24.49], [0.19, 6.39, 24.89], [2.92, 6.81, 25.0], [5.22, 3.85, 25.23], [1.45, 1.54, 25.01], [4.3, 1.06, 25.42], [5.47, 2.21, 25.05], [2.65, 0.61, 25.85], [3.83, 0.21, 43.93], [4.97, 6.02, 44.52], [0.64, 6.03, 42.52], [2.02, 0.22, 42.45], [3.46, 0.22, 40.53], [4.86, 6.03, 40.57], [0.64, 6.03, 38.66], [2.03, 0.22, 38.66], [3.45, 0.22, 36.76], [4.84, 6.03, 36.76], [0.64, 6.03, 34.86], [2.03, 0.22, 34.86], [3.45, 0.22, 32.96], [4.84, 6.03, 32.96], [0.61, 6.02, 30.95], [2.06, 0.2, 31.08], [3.59, 0.19, 29.22], [4.9, 5.99, 28.89], [0.28, 5.22, 26.53], [1.8, 0.14, 27.76], [3.83, 4.09, 43.93], [4.97, 2.15, 44.52], [0.64, 2.15, 42.52], [2.02, 4.09, 42.45], [3.46, 4.09, 40.53], [4.86, 2.16, 40.57], [0.64, 2.16, 38.66], [2.03, 4.09, 38.66], [3.45, 4.09, 36.76], [4.84, 2.16, 36.76], [0.64, 2.16, 34.86], [2.03, 4.09, 34.86], [3.45, 4.09, 32.96], [4.84, 2.16, 32.96], [0.66, 2.16, 31.1], [2.01, 4.12, 31.09], [3.34, 4.25, 29.16], [4.74, 2.26, 29.28], [1.04, 2.3, 28.01], [2.21, 4.03, 27.12]], "relaxed_positions_A": [[5.57, 0.75, 6.68], [2.64, 2.34, 7.31], [1.6, 1.05, 6.82], [4.28, 1.63, 7.15], [2.19, 3.83, 6.96], [0.08, 6.88, 7.17], [2.95, 6.31, 7.53], [1.68, 7.31, 7.78], [4.45, 6.42, 8.29], [4.41, 1.58, 8.97], [2.66, 4.72, 8.27], [4.35, 4.86, 8.97], [2.89, 2.3, 9.12], [1.59, 7.73, 9.45], [4.46, 7.7, 9.47], [0.17, 2.43, 9.46], [1.47, 4.97, 9.59], [5.58, 4.11, 9.9], [1.6, 1.61, 9.98], [1.62, 6.41, 10.54], [4.44, 7.4, 11.14], [0.22, 6.51, 11.56], [3.02, 6.5, 11.54], [5.3, 3.87, 11.63], [1.53, 1.69, 11.71], [4.34, 1.16, 12.01], [5.61, 2.3, 12.28], [5.61, 5.22, 12.67], [2.81, 1.35, 12.83], [2.81, 6.17, 13.21], [1.53, 5.03, 13.49], [4.34, 5.56, 13.79], [2.49, 7.74, 13.87], [0.22, 2.66, 13.97], [3.02, 2.63, 13.99], [1.64, 3.56, 14.4], [4.45, 2.56, 14.98], [4.45, 5.5, 15.52], [2.81, 0.22, 15.55], [4.34, 1.03, 15.8], [3.02, 6.32, 16.08], [1.64, 3.87, 16.1], [4.45, 3.87, 16.1], [0.22, 6.32, 16.12], [1.53, 1.03, 16.41], [5.61, 0.22, 16.65], [1.64, 5.5, 16.68], [1.64, 2.56, 17.22], [4.45, 3.56, 17.8], [0.22, 2.63, 18.21], [3.02, 2.66, 18.24], [5.3, 0.0, 18.34], [1.53, 5.56, 18.41], [4.34, 5.03, 18.72], [5.61, 6.17, 18.99], [5.61, 1.35, 19.37], [2.81, 5.22, 19.54], [2.81, 2.3, 19.92], [1.53, 1.16, 20.19], [4.36, 1.72, 20.52], [2.5, 3.88, 20.59], [0.21, 6.51, 20.67], [3.03, 6.51, 20.67], [1.63, 7.41, 21.08], [4.43, 6.43, 21.68], [4.41, 1.64, 22.26], [2.78, 4.11, 22.29], [4.29, 4.96, 22.61], [2.96, 2.45, 22.75], [1.62, 7.72, 22.74], [4.44, 7.75, 22.78], [0.06, 2.44, 23.16], [1.54, 4.9, 23.18], [5.53, 4.53, 23.78], [1.61, 1.59, 23.31], [1.65, 6.45, 23.94], [4.45, 7.31, 24.47], [0.13, 6.24, 24.77], [2.9, 6.81, 25.0], [5.21, 3.83, 25.32], [1.46, 1.51, 25.01], [4.34, 1.03, 25.43], [5.48, 2.2, 25.02], [2.67, 0.61, 25.87], [3.81, 0.15, 43.98], [4.96, 5.96, 44.57], [0.63, 5.96, 42.57], [2.01, 0.15, 42.5], [3.44, 0.16, 40.59], [4.84, 5.96, 40.62], [0.63, 5.96, 38.71], [2.02, 0.16, 38.71], [3.43, 0.16, 36.81], [4.82, 5.96, 36.81], [0.63, 5.96, 34.91], [2.02, 0.16, 34.91], [3.43, 0.16, 33.01], [4.82, 5.96, 33.01], [0.6, 5.95, 31.02], [2.04, 0.13, 31.13], [3.54, 0.1, 29.26], [4.87, 5.9, 28.95], [0.26, 5.14, 26.68], [1.78, 0.08, 27.76], [3.81, 4.02, 43.98], [4.96, 2.09, 44.57], [0.63, 2.09, 42.57], [2.01, 4.03, 42.5], [3.44, 4.03, 40.59], [4.84, 2.09, 40.62], [0.63, 2.09, 38.71], [2.02, 4.03, 38.71], [3.43, 4.03, 36.81], [4.82, 2.09, 36.81], [0.63, 2.09, 34.91], [2.02, 4.03, 34.91], [3.43, 4.03, 33.01], [4.82, 2.09, 33.01], [0.64, 2.09, 31.15], [1.99, 4.05, 31.14], [3.33, 4.15, 29.21], [4.72, 2.17, 29.3], [1.0, 2.22, 28.03], [2.21, 3.94, 27.15]], "largest_force_eV_per_A": 0.079}, "notes_on_the_results": {"warnings": ["Alone, the slab of Si₃N₄ has states deep in its gap, as a face that isn't fully reconstructed does. Its bare levels, the dipole and the work may therefore be far from a real surface's, and so may the line-up where the crystals hardly bond."]}, "run_times": ["structure search with the learned potential PET-MAD and D3 (124 atoms): 523 s on 16 vCPUs (AMD EPYC).", "r²SCAN+rVV10 potentials and edges of a bulk crystal in our DFT code, 2 runs (2 to 28 atoms): 3 to 8 s each on 16 vCPUs (AMD EPYC).", "HSE06 band edges of a bulk crystal in our DFT code, 2 runs (2 to 28 atoms): 8 to 12 s each on 16 vCPUs (AMD EPYC, Intel Xeon).", "r²SCAN+rVV10 relaxation of a slab in our DFT code, 5 runs (40 to 124 atoms): 14 to 187 s each on 16 vCPUs (AMD EPYC, Intel Xeon).", "r²SCAN+rVV10 single point of a slab in our DFT code, 5 runs (40 to 124 atoms): 14 to 88 s each on 16 vCPUs (AMD EPYC)."]}